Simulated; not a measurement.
{"formula": "Sc3Ni2Sn4", "space_group": "C2/m", "property": "plasma frequency and Fermi velocity", "method": {"name": "r²SCAN", "program": "The DFT code and BoltzTraP2 26.3.1", "known_error": "In our tests on 28 metals, its plasma frequencies missed the measured ones by 13% in the median and were mostly too high, most of all in the magnets Fe and FeSn, at 1.7 and 2.6 times the measured."}, "notes": ["BoltzTraP2 interpolated the bands from 349 irreducible k-points. The sums over the Fermi surface are at 300 K, without spin–orbit coupling. The plasma frequency is Drude's, unscreened. All electrons are taken to have one mean free path λ, which isn't calculated. Correlations that make electrons heavier are left out."], "structure": {"cell": {"a": 10.972, "b": 4.237, "c": 8.202, "beta": 106}, "sites": [["Sc", "2a", 0, 0, 0], ["Sc", "4i", 0.3655, 0, 0.3186], ["Ni", "4i", 0.2925, 0, 0.6025], ["Sn", "4i", 0.0774, 0, 0.378], ["Sn", "4i", 0.302, 0, 0.9162]], "relaxed_in": "r²SCAN", "starting_structure": "a guess, made by putting other elements into a known structure and scaling its cell"}, "values": {"plasma_frequency_eV": 2.88, "rms_fermi_velocity_1e5_m_per_s": 3.53, "resistivity_times_mean_free_path_1e-16_ohm_m2": 22.7, "lowest_plasma_frequency_eV": 1.83, "highest_plasma_frequency_eV": 3.5, "resistivity_times_mean_free_path_along_best_axis_1e-16_ohm_m2": 15.9, "resistivity_times_mean_free_path_along_worst_axis_1e-16_ohm_m2": 47.2}, "ground_state": {"method": "r²SCAN", "program": "dft", "energy_above_hull_meV_per_atom": 40, "magnetic_order": "none"}, "notes_on_the_results": {"notes": ["The plasma frequency is 3.50 eV along b, 3.04 at 9° from a and 1.83 at 9° from the normal to the ab plane, with a root mean square of 2.88. On their own k-mesh, these sums have 0.52 states per eV and atom at the Fermi level.", "The resistivity times λ is 15.9 × 10⁻¹⁶ Ω m² along b, 20.7 at 12° from a and 47.2 at 12° from the normal to the ab plane, with a harmonic mean of 22.7."]}, "run_times": {"this_property": ["r²SCAN single point with band energies, 3 runs (9 atoms, 240 k-points): from 10 s (bands at 349 k-points) to 21 s (bands at 320 k-points) on 16 vCPUs (AMD EPYC), summing to 43 s.", "BoltzTraP2, band interpolation and Boltzmann transport, 2 runs (9 atoms, 6 bands): 3 s (134 irreducible k-points) and 3 s (349 irreducible k-points) on 4 vCPUs (AMD EPYC).", "Together these used 12 vCPU-minutes."]}}